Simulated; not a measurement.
{"material": "Fm-3m Au(100) on F-43m YNiBi(100)", "family": "metals on semiconductors and insulators", "design": {"substrate": "YNiBi", "film": "Au", "fit": 1}, "method": "One abrupt interface between two stoichiometric slabs in vacuum, at 0 K, with the film strained to the substrate. Indices are on the axes of each space group's standard setting. Each crystal was relaxed beforehand in r²SCAN+rVV10 in VASP. The learned potential PET-MAD ranked its faces and endings, and with D3 chose the arrangement, and but for magnetic metals and some other magnets set the film's thinning and inner displacements and each slab's far face, which DFT holds as they are. r²SCAN+rVV10 in our DFT code (PAW, 480 eV, dipole correction) relaxed up to 6 Å on each side of the interface, and the same atoms of each slab alone, for up to three pairs of endings. The values are those of the pair with the highest work of separation less the cost of its two cuts, which is the potential's less what the bare slabs gain in DFT. Band edges are those of the unstrained bulk crystals in HSE06, plus any spin–orbit shift from r²SCAN in VASP, lined up by the atoms' potentials in each slab's middle, and followed to the interface along any field there.", "check_against_measurements": {"summary": "The barriers were compared with published measurements on 249 pairs, whatever face was measured and with a pair's two barriers related by its measured gap, and were 0.45 eV off for electrons and 0.53 for holes (root mean square), with the largest misses on wide gaps. Their differences between two substrates under one metal beat predicting none, though for electrons only narrowly without the gaps of over 5 eV, but those between two metals on one substrate didn't: they were 0.44 eV off against 0.38, though 70% of those measured at 0.2 eV or more had the right sign. The works were compared with those of 62 pairs, mostly from liquid drops on ceramics or glass and then raised by 28% (the median by which the solid metals' calculated surface energies exceed their liquids' measured surface tensions), and were 0.76 J/m² too high on average, most of all on nitrides, SiC and diamond, and their differences were worse than predicting none (1.04 against 0.54 J/m²). The dipole is unchecked. Where two metals' barriers were calculated to differ by 0.65 eV or more, the measured difference was typically a third of that, so a ranking of metals is the calculation's, and may not hold in real contacts. The 25 electron barriers that were calculated at 0.6 eV or less, with 1.5 eV or more for holes, were 0.5 eV too low on average. About a fifth of the library was added after this comparison: most of its magnets, ordered alloys and semimetals, every crystal of over 24 atoms, and those with Pr, Nd or a noble gas. Eleven electron barriers with those metals, seven of them Cr's, were then 0.77 eV off, or 0.43 without Cr on BN, which was 2.2 eV too low. Three more were stopped unfinished.", "properties": {"electron barrier": {"bar": "missed, with an error in a change of substrate of 0.63 eV, against a bar of 0.40 and 1.31 for predicting no change", "least_change_taken_as_resolved": "0.65 eV"}, "hole barrier": {"bar": "missed, with an error in a change of substrate of 0.80 eV, against a bar of 0.40 and 1.71 for predicting no change", "least_change_taken_as_resolved": "0.8 eV"}}, "failed": {"a barrier's change between two metals on one substrate": "an error of 0.44 eV, against a bar of 0.40 and 0.38 for predicting no change", "work of separation": "an error in a change of 1.04 J/m², against a bar of 0.45 and 0.54 for predicting no change"}}, "warnings": ["Spin–orbit coupling may close or invert YNiBi's gap, which these edges don't allow for, so they may be out by a few tenths of an eV.", "Nothing tests how far the two crystals would react in time, or whether this interface could be grown. Other faces, endings or oxygen contents can give very different values."], "caution": "Some of these results are doubtful; see the notes after them.", "substrate": {"formula": "YNiBi", "space_group": "F-43m", "lattice_lengths_A": [6.427, 6.427, 6.427], "face": "(100)", "cells_in_the_ending": 2, "outer_planes_before_relaxing": "Ni, Y₂Bi₂ at 1.6 Å", "on_the_relaxed_bare_face": "each element's outermost atom lies at a depth of 0.0 Å for Ni, 1.0 Å for Bi and 1.2 Å for Y", "hse06_gap_eV": 0.22, "r2scan_rvv10_gap_without_spin_orbit_coupling_eV": 0.3, "spin_orbit_coupling_included": true, "bare_ionisation_energy_eV": 3.66, "bare_electron_affinity_eV": 3.44}, "film": {"formula": "Au", "space_group": "Fm-3m", "lattice_lengths_A": [4.112, 4.112, 4.112], "face": "(100)", "cells_in_the_ending": 1, "outer_planes_before_relaxing": "Au, Au at 2.1 Å", "note": "The lattice lengths are the unstrained crystal's, and the bare levels the strained film's.", "bare_work_function_eV": 5.2}, "fit": "5 cells of Au(100) on 2 of YNiBi(100), with [031] along [001], in 41.3 Å² and 72 atoms; the film is strained by −1.1% and −1.1% in the plane and +1.8% along its normal", "values": {"electron_barrier_eV": 0.22, "hole_barrier_eV": 0.0, "work_of_separation_J_per_m2": 2.36, "shortest_distance_across_A": 2.55, "interface_dipole_eV": 1.55}, "standard_errors": {"electron_barrier_eV": 0.2, "hole_barrier_eV": 0.2, "interface_dipole_eV": 0.2}, "definitions": {"electron_barrier_eV": "The substrate's conduction edge less the Fermi level.", "hole_barrier_eV": "The Fermi level less the substrate's valence edge.", "work_of_separation_J_per_m2": "The energy to part the interface into two relaxed slabs, with the film still strained.", "shortest_distance_across_A": "The shortest distance between an atom of the substrate and one of the film.", "interface_dipole_eV": "How far joining raises the film's levels against the substrate's, from where a common vacuum level puts them.", "standard_errors": "Rough allowances for tied endings, a field in a slab, charge in r²SCAN's bands or a semimetal's gap on the k-mesh. They aren't statistical, and leave out the method's own error."}, "search": ["the learned potential PET-MAD, with D3's dispersion, relaxed 32 placings, and has a work of separation of 2.34 J/m² for this one", "YNiBi(100) is made neutral by a partly filled outer plane, and ends, before relaxing and in 2 cells of its face, in Ni, Y₂Bi₂ at 1.6 Å"], "other_endings": [], "bonding": "shortest distance across 2.55 Å (Au–Ni, the film's atom first); contacts within 1.17 times their covalent radii and 0.7 Å of both atoms' shortest: Au–Ni 9.7 per nm² at 2.55–2.60 Å, Au–Y 9.7 per nm² at 2.97–3.17 Å, Au–Bi 4.8 per nm² at 3.09–3.10 Å", "structure": {"cell_A": [[4.545, 4.545, 0.0], [-4.545, 4.545, 0.0], [0.0, 0.0, 48.0]], "symbols": "Ni Y Bi Y Bi Ni Ni Y Bi Y Bi Ni Ni Y Bi Y Bi Ni Ni Y Bi Y Bi Ni Ni Y Bi Y Bi Ni Ni Y Bi Y Bi Ni Ni Y Bi Y Bi Ni Au Au Au Au Au Au Au Au Au Au Au Au Au Au Au Au Au Au Au Au Au Au Au Au Au Au Au Au Au Au", "substrate_atoms": 42, "positions_from_the_learned_potential_A": [[-2.27, 4.55, 7.11], [4.52, 4.55, 8.33], [2.27, 6.78, 8.19], [0.02, 4.55, 8.33], [2.27, 2.32, 8.19], [0.0, 6.82, 9.88], [0.0, 2.28, 9.88], [-2.27, 6.82, 11.46], [-0.0, 4.55, 11.5], [-2.27, 2.28, 11.46], [-0.0, 0.0, 11.5], [-2.27, 4.54, 13.08], [2.27, 4.54, 13.08], [0.0, 0.0, 14.69], [-2.27, 2.27, 14.69], [0.0, 4.54, 14.69], [2.27, 2.27, 14.69], [0.0, 6.82, 16.3], [0.0, 2.27, 16.3], [2.27, 2.27, 17.9], [0.0, 4.54, 17.9], [-2.27, 2.27, 17.9], [0.0, 0.0, 17.9], [-2.27, 4.54, 19.51], [2.27, 4.54, 19.51], [0.0, 0.0, 21.12], [-2.27, 2.27, 21.12], [0.0, 4.54, 21.12], [2.27, 2.27, 21.12], [0.0, 6.82, 22.73], [0.0, 2.27, 22.73], [2.27, 2.27, 24.3], [-0.0, 4.55, 24.37], [2.27, 6.81, 24.3], [-0.0, 9.08, 24.37], [-2.28, 4.54, 25.93], [2.27, 4.54, 25.92], [-0.04, 8.92, 27.72], [-2.19, 2.27, 27.45], [0.02, 4.71, 27.72], [2.17, 2.26, 27.45], [-0.02, 2.26, 28.9], [3.6, 4.08, 40.89], [2.69, 5.9, 38.81], [3.6, 4.09, 36.7], [2.69, 5.91, 34.6], [3.6, 4.06, 32.49], [2.66, 5.89, 30.4], [-2.77, 3.17, 40.89], [-3.68, 4.99, 38.81], [-2.76, 3.18, 36.7], [-3.67, 4.99, 34.6], [-2.77, 3.16, 32.52], [-3.65, 4.93, 30.46], [-1.86, 5.9, 40.89], [1.78, 3.17, 38.81], [-1.85, 5.91, 36.7], [1.79, 3.18, 34.6], [-1.83, 5.92, 32.52], [1.82, 3.19, 30.41], [0.87, 4.99, 40.89], [-0.04, 6.81, 38.81], [0.87, 5.0, 36.7], [-0.03, 6.82, 34.61], [0.89, 5.02, 32.48], [-0.03, 6.81, 30.17], [-0.04, 2.26, 40.89], [-0.95, 4.08, 38.81], [-0.03, 2.27, 36.7], [-0.93, 4.09, 34.6], [-0.03, 2.27, 32.53], [-0.95, 4.15, 30.45]], "relaxed_positions_A": [[-2.27, 4.55, 7.11], [4.52, 4.55, 8.33], [2.27, 6.78, 8.19], [0.02, 4.55, 8.33], [2.27, 2.32, 8.19], [0.0, 6.82, 9.88], [0.0, 2.28, 9.88], [-2.27, 6.82, 11.46], [-0.0, 4.55, 11.5], [-2.27, 2.28, 11.46], [-0.0, 0.0, 11.5], [-2.27, 4.54, 13.08], [2.27, 4.54, 13.08], [0.0, 0.0, 14.69], [-2.27, 2.27, 14.69], [0.0, 4.54, 14.69], [2.27, 2.27, 14.69], [0.0, 6.82, 16.3], [0.0, 2.27, 16.3], [2.27, 2.27, 17.9], [0.0, 4.54, 17.9], [-2.27, 2.27, 17.9], [0.0, 0.0, 17.9], [-2.27, 4.54, 19.51], [2.27, 4.54, 19.51], [0.0, 0.0, 21.12], [-2.27, 2.27, 21.12], [0.0, 4.54, 21.12], [2.27, 2.27, 21.12], [0.0, 6.82, 22.73], [0.0, 2.27, 22.73], [2.27, 2.27, 24.3], [-0.0, 4.55, 24.38], [2.27, 6.82, 24.3], [-0.0, 9.08, 24.38], [-2.28, 4.55, 25.95], [2.27, 4.54, 25.94], [-0.04, 8.91, 27.72], [-2.17, 2.28, 27.45], [0.03, 4.72, 27.73], [2.15, 2.26, 27.46], [-0.01, 2.27, 28.93], [3.6, 4.08, 40.86], [2.69, 5.9, 38.77], [3.61, 4.09, 36.66], [2.69, 5.9, 34.57], [3.6, 4.07, 32.47], [2.65, 5.89, 30.38], [-2.76, 3.17, 40.86], [-3.67, 4.99, 38.77], [-2.76, 3.18, 36.66], [-3.67, 5.0, 34.59], [-2.77, 3.17, 32.51], [-3.65, 4.94, 30.48], [-1.85, 5.9, 40.86], [1.78, 3.17, 38.77], [-1.85, 5.91, 36.66], [1.79, 3.19, 34.57], [-1.83, 5.92, 32.51], [1.85, 3.2, 30.39], [0.88, 4.99, 40.86], [-0.04, 6.81, 38.77], [0.88, 5.0, 36.66], [-0.03, 6.82, 34.58], [0.89, 5.02, 32.46], [-0.03, 6.81, 30.11], [-0.03, 2.26, 40.86], [-0.94, 4.08, 38.77], [-0.03, 2.27, 36.66], [-0.93, 4.09, 34.59], [-0.03, 2.27, 32.51], [-0.95, 4.14, 30.47]], "largest_force_eV_per_A": 0.041}, "notes_on_the_results": {"known_limit": "Against measurements of liquid metals on crystals with a gap, this method's works of separation did worse than predicting no change. They are those of ideal, clean faces, and can be many times the measured ones, above all on diamond, SiC and nitrides. Our DFT code often warns that a k-mesh, which is shifted off Γ, lacks the crystal's symmetry. For 107 bulk crystals with that warning, the HSE06 gaps were within 0.1 eV of VASP's. Its effect on the slabs is untested. ", "warnings": ["YNiBi's bare levels, and so the dipole, are those of its partly filled plane, and may be far from a real surface's. So may the line-up, where the crystals hardly bond.", "The Fermi level has reached r²SCAN's own valence band, whose carriers hold it back, so the barriers are less sure. The edges are read just behind the relaxed atoms."]}, "run_times": ["structure search with the learned potential PET-MAD and D3 (72 atoms): 131 s on 16 vCPUs (AMD EPYC).", "r²SCAN+rVV10 potentials and edges of a bulk crystal in our DFT code (3 atoms): 10 s on 16 vCPUs (AMD EPYC).", "HSE06 band edges of a bulk crystal in our DFT code (3 atoms): 12 s on 16 vCPUs (AMD EPYC).", "r²SCAN+rVV10 relaxation of a slab in our DFT code, 3 runs (30 to 72 atoms): 66 to 448 s each on 16 vCPUs (AMD EPYC, Intel Xeon).", "r²SCAN+rVV10 single point of a slab in our DFT code, 3 runs (30 to 72 atoms): 43 to 405 s each on 16 vCPUs (AMD EPYC, Intel Xeon)."]}